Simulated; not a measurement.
{"formula": "BaSc2Pd9", "space_group": "R-3m", "property": "plasma frequency and Fermi velocity", "method": {"name": "r²SCAN", "program": "The DFT code and BoltzTraP2 26.3.1", "known_error": "In our tests on 28 metals, its plasma frequencies missed the measured ones by 13% in the median and were mostly too high, most of all in the magnets Fe and FeSn, at 1.7 and 2.6 times the measured."}, "notes": ["BoltzTraP2 interpolated the bands from 663 irreducible k-points. The sums over the Fermi surface are at 300 K, without spin–orbit coupling. The plasma frequency is Drude's, unscreened. All electrons are taken to have one mean free path λ, which isn't calculated. Correlations that make electrons heavier are left out."], "structure": {"cell": {"a": 5.361, "c": 26.248}, "sites": [["Ba", "3a", 0, 0, 0], ["Sc", "6c", 0, 0, 0.144], ["Pd", "3b", 0, 0, 0.5], ["Pd", "6c", 0, 0, 0.3334], ["Pd", "18h", 0.1637, 0.8363, 0.2446]], "relaxed_in": "r²SCAN", "starting_structure": "a guess, made by putting other elements into a known structure and scaling its cell"}, "values": {"plasma_frequency_eV": 2.88, "rms_fermi_velocity_1e5_m_per_s": 2.83, "resistivity_times_mean_free_path_1e-16_ohm_m2": 18.9, "lowest_plasma_frequency_eV": 2.07, "highest_plasma_frequency_eV": 3.21, "resistivity_times_mean_free_path_along_best_axis_1e-16_ohm_m2": 15.9, "resistivity_times_mean_free_path_along_worst_axis_1e-16_ohm_m2": 30.9}, "ground_state": {"method": "r²SCAN", "program": "dft", "energy_above_hull_meV_per_atom": 189, "magnetic_order": "none"}, "notes_on_the_results": {"notes": ["The plasma frequency is 3.21 eV in the ab plane and 2.07 along c, with a root mean square of 2.88. On their own k-mesh, these sums have 0.72 states per eV and atom at the Fermi level.", "The resistivity times λ is 15.9 × 10⁻¹⁶ Ω m² in the ab plane and 30.9 along c, with a harmonic mean of 18.9."]}, "run_times": {"this_property": ["r²SCAN single point with band energies (12 atoms, 242 k-points, bands at 48 k-points): 23 s on 4 vCPUs (AMD EPYC).", "r²SCAN single point with band energies, 6 runs (12 atoms, 242 k-points): from 14 s (bands at 98 k-points) to 1.7 min (bands at 663 k-points) on 16 vCPUs, summing to 3.8 min.", "BoltzTraP2, band interpolation and Boltzmann transport, 4 runs (12 atoms, 7 bands): from 2 s (48 irreducible k-points) to 5 s (290 irreducible k-points) on 4 vCPUs (Intel Xeon), summing to 13 s.", "Together these used 63 vCPU-minutes."]}}